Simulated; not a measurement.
{"series": "Local modes of Cu_Zn–Li_i in wurtzite ZnO, by charge", "what_changes": "the charge", "about": "These values are gathered from the members' own records, and the series may have further members that aren't given here. A pair of members is compared in the methods that have both. The methods disagree on it if two put it in opposite orders, each by more than any stated margin, and it's otherwise too close to tell if one is within that margin. Signs are counted likewise. A percentage is null where the mean size is within the margin. Agreement between methods doesn't show that they're right.", "quantities": [{"quantity": "the harmonic wavenumber of the highest local vibrational mode of the defect's light atoms and their neighbours, in cm⁻¹", "methods_and_checks": ["Plane-wave PAW DFT in VASP, by finite displacements, in cells of 64 to 224 sites. Each method relaxes the defect itself, on one fixed lattice. A mode counts as local only outside the host's phonon bands, so a defect with none may still vibrate faster than one whose mode lies in a gap between them. Another method's value is for the mode that is highest in r²SCAN, though it may not be that method's own highest. It's r²SCAN's value times their ratio, which may be from a smaller cell or fewer k-points. A small v is a vacancy. For modes of heavier atoms, r²SCAN passed a check against 45 measured lines in semiconductors, with none in an oxide. It found no mode for one. Its harmonic values of the rest were 2.0% off on average and 9% at worst, and its changes between defects in one host were 8% off, with the right sign in 269 of the 270 that were over 3%. HSE06 was about 2% off, and PBEsol and RPBE 3 to 4% too low."], "members": [{"member": "0", "note": "In r²SCAN it lies 15% above the host's phonon bands. It's mostly a motion of the atoms about the light ones.", "r²SCAN": 673.0, "HSE06": 674.0, "PBEsol": 668.0, "RPBE": 651.0}, {"member": "+1", "note": "In r²SCAN it lies 5% above the host's phonon bands, but so near them that the longest longitudinal optical waves, which the cell lacks, may reach it. The light atom with the largest share is Li (38%), which is nearest to O at 1.88 Å and O at 2.00 Å.", "r²SCAN": 612.0, "HSE06": 620.0, "PBEsol": 595.0, "RPBE": 597.0}], "agreement": {"margin": 10.0, "all methods": {"on_each_member's_sign": {"agree": 2, "disagree": 0}, "on_each_pair's_order": {"agree": 1, "disagree": 0}}, "HSE06 against r²SCAN": {"on_each_member's_sign": {"agree": 2, "disagree": 0}, "on_each_pair's_order": {"agree": 1, "disagree": 0}, "mean_difference": 4.5, "mean_absolute_difference_as_percent_of_the_mean_size": 0.7, "mean_absolute_difference_in_changes_between_members_as_percent_of_their_mean_size": 11.5}, "PBEsol against r²SCAN": {"on_each_member's_sign": {"agree": 2, "disagree": 0}, "on_each_pair's_order": {"agree": 1, "disagree": 0}, "mean_difference": -11.0, "mean_absolute_difference_as_percent_of_the_mean_size": 1.7, "mean_absolute_difference_in_changes_between_members_as_percent_of_their_mean_size": 19.7}, "RPBE against r²SCAN": {"on_each_member's_sign": {"agree": 2, "disagree": 0}, "on_each_pair's_order": {"agree": 1, "disagree": 0}, "mean_difference": -18.5, "mean_absolute_difference_as_percent_of_the_mean_size": 2.9, "mean_absolute_difference_in_changes_between_members_as_percent_of_their_mean_size": 11.5}}}]}